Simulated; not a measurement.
{"reaction": "SiH2Cl2 + SiH2I2 → SiHCl2I + SiH3I", "what": "Exchange of ligands in the gas: H on Si changes places with I on the Si of SiH2I2.", "about": "One reaction of two uncharged molecules in the gas. The first is a precursor for atomic layer or chemical vapour deposition, a fragment of one or the product of its earlier exchanges, and the other a co-reactant, etchant, by-product or radical that it may meet. Such reactions run where doses overlap, and are only analogues of those on a surface. The reaction was listed by rule, so the same pair may react faster in another way, and its molecules may never have been made. Each is taken as a monomer, though some, such as BH3 and many of Al's, dimerise. Formulas show which atoms are joined, and no multiple bonds.", "method": {"program": "PySCF 2.15.1, in Gaussian basis sets with density fitting. Elements beyond Kr have scalar-relativistic core potentials, and lighter ones no relativity.", "search": "The learned potential OrbMol-v2 searched each molecule's shapes, conformers and spins. It sought the path from random guesses with the bonds half made, and by drawing the free molecules together, and followed each saddle down on both sides. Isomers of one complex are taken to interconvert freely.", "structures": "The lowest few forms of each molecule and the lowest path's saddles were relaxed in ωB97X-D3(BJ), in def2-TZVP with def2-SVP on C and H. So were that path's intermediates, and the reactants' complex and the deepest one where the potential binds them by over 34 kJ/mol, in one whole spin. That functional also gave the harmonic vibrations (by finite differences), the dipoles, the Mayer bond orders and the Hirshfeld charges, whose free atoms are spherical, spin-restricted Hartree–Fock ones.", "energies": "Single points on those structures in def2-TZVPD, with no counterpoise correction. ωB97M-V is the main method, and each molecule has the spin that is lowest in it. Open shells are unrestricted, and so is a singlet saddle, pair's complex or molecule with a partly filled d shell, where ωB97X-D3(BJ) finds that lower. Those states were tested for stability only in that functional, from which the others start. The d⁰ molecules of Cr, Ru and Os were tested too, unless a doubt says otherwise, but are taken as open shells only where all four functionals prefer that by 8 kJ/mol or more, since exact exchange favours it. Other singlet molecules are restricted and untested. r²SCAN has no exact exchange, and usually puts barriers too low. Spin–orbit coupling is left out, but for the levels of free O, OH and halogen atoms, which are from separate first-order PBE0 runs in our DFT code.", "CCSD(T)": "On restricted Hartree–Fock orbitals with a frozen core, in def2-TZVPP, plus MP2's change on going to def2-QZVPP. It isn't extrapolated to a complete basis. Transition metals' outer s and p shells, and the d shells of Ga to Br and In to I, are correlated in these valence bases with no counterpoise correction, which overbinds their saddles and complexes (by up to 26 kJ/mol, or 39%, in a few tests in MP2).", "thermal_terms": "Ideal gases at 1 bar, of rigid rotors with unscaled harmonic vibrations, each in one conformer. The entropy of modes under about 100 cm⁻¹ is damped by Grimme's formula. All the methods share these terms.", "rates": "Transition-state theory from the free reactants over each saddle, with Eckart's tunnelling. That is in series with their meeting, as hard spheres 5 Å across, and with the products' parting, by detailed balance with such a meeting (or for a single product, with its falling apart at kT/h). They're forward rates, in the limit of high pressure, with any complex in a steady state. An error of 10 kJ/mol changes one eightfold at 300 °C. The shared entropies' error can be tenfold too, and isn't in the spread."}, "known_errors": ["Against measurements on small molecules, ωB97M-V missed three of our five marks. Its reaction enthalpies are off by 7 kJ/mol on average (8%) in 27 cases with no transition metal, which passed, and by 20 (24%) in 14 with one, which missed. Its 16 rates of abstraction are off threefold on average, which passed. Its 12 other rates are off twentyfold, and their changes between like cases by 106%, which missed. The worst are its only two of transition metals: Ti(NMe2)4 with NH3 is ten million times too slow, for no known reason, and Fe(CO)4 with H2, which changes spin, 20,000 times too fast. Its 20 activation energies are off by 7 kJ/mol (42%), which missed. In that order CCSD(T), which lacks that Ti case, is off by 6%, 16%, elevenfold, eightfold and 21%. Four more cases have no calculated rate. Nearly all the rates are of silanes and germanes, and none is of Mo, W, Ru, Rh or Ir, nor of an exchange between centres, a silylation, an addition to an oxo or a transfer of O.", "In 47 random cases with a rate, most of them small, a separate search from other random starts gave one over ten times higher in 1 (2%), by 300,000 times, and over ten times lower in 2.", "DFT refines only the potential's lowest saddle for a stage, unless that fails. "], "molecules": {"SiH2Cl2": {"spin": "singlet", "reacting_bonds": ["Si–H 1.47 Å, order 0.94"], "charges_e": ["Si +0.35"], "dipole_D": 1.23, "symmetry_number": 2}, "SiH2I2": {"spin": "singlet", "reacting_bonds": ["Si–I 2.41 Å, order 1.18"], "charges_e": ["Si +0.24"], "dipole_D": 0.84, "symmetry_number": 2}, "SiHCl2I": {"spin": "singlet", "reacting_bonds": ["Si–I 2.40 Å, order 1.21"], "charges_e": ["Si +0.30"], "dipole_D": 0.76, "symmetry_number": 1}, "SiH3I": {"spin": "singlet", "reacting_bonds": ["Si–H 1.48 Å, order 0.95"], "charges_e": ["Si +0.28"], "dipole_D": 1.18, "symmetry_number": 3}}, "reaction_enthalpy_at_298_K_kJ_mol": {"ωB97M-V": 0.6, "PW6B95-D3(BJ)": 1.6, "PBE0-D3(BJ)": 1.3, "r²SCAN-D4": 0.6, "CCSD(T)": 2.1, "range": "1.5 kJ/mol, of values near zero", "signs": "too near zero to tell"}, "of_which_zero_point_kJ_mol": -1.8, "reaction_entropy_at_298_K_J_mol_K": 1.9, "ωB97M-V_reaction_free_energy_at_1_bar_kJ_mol": {"100 °C": -0.3, "200 °C": -0.6, "300 °C": -1.1, "400 °C": -1.5}, "paths": [{"whole_spin": "singlet", "tries": 192, "path": "The lowest found. A lower one may exist.", "stages": [{"saddle_between": "the reactants' complex and the products' complex, by descents in DFT", "imaginary_mode_cm-1": "143i", "enthalpy_over_the_free_reactants_at_298_K_kJ_mol": {"ωB97M-V": 173.2, "PW6B95-D3(BJ)": 157.6, "PBE0-D3(BJ)": 152.6, "r²SCAN-D4": 158.2, "CCSD(T)": 180.0, "range": "27.4 kJ/mol, 17% of their mean size", "signs": "agree"}, "of_which_zero_point_kJ_mol": 1.1, "entropy_at_298_K_J_mol_K": -164.8, "parting": ["Si–H 1.59 Å, order 0.49", "Si–I 2.76 Å, order 0.63"], "forming": ["Si–I 2.85 Å, order 0.53", "Si–H 1.62 Å, order 0.43"], "other_bonds_between_the_two": ["Si–Si 2.91 Å, order 0.20"], "charge_on_the_first_reactants_atoms_e": 0.07, "structure_Å": "Cl 0.00 0.00 0.00; Si 0.93 1.37 -1.23; H 1.22 0.57 -2.42; H 1.95 1.57 -0.03; Cl -0.35 2.93 -1.33; I 2.00 2.21 2.69; Si 2.75 2.90 0.44; H 4.20 2.69 0.53; H 2.09 4.20 0.30; I 3.06 2.94 -2.30"}]}], "rates": {"°C": [100, 200, 300, 400], "log10_rate_constant_cm3_per_molecule_and_s": {"ωB97M-V": [-39.4, -34.1, -30.7, -28.3], "PW6B95-D3(BJ)": [-37.2, -32.4, -29.3, -27.1], "PBE0-D3(BJ)": [-36.5, -31.9, -28.8, -26.7], "r²SCAN-D4": [-37.3, -32.5, -29.3, -27.1], "CCSD(T)": [-40.3, -34.9, -31.3, -28.8], "range": [3.8, 3.0, 2.5, 2.1]}, "ωB97M-V_log10_chance_per_collision": [-29.8, -24.6, -21.2, -18.8], "ωB97M-V_limited_at_300_°C_by": "a saddle", "ωB97M-V_tunnelling_factor_at_the_highest_saddle": [1.0, 1.0, 1.0, 1.0]}, "run_times": ["search over shapes, conformers and spins, with the learned potential OrbMol-v2, 4 runs (5 atoms): 13 to 17 s each on 4 vCPUs (AMD EPYC, Intel Xeon).", "ωB97X-D3(BJ) relaxations and vibrations, and single points in four functionals, in PySCF, 3 runs (5 atoms): 50 to 118 s each on 4 vCPUs (AMD EPYC).", "ωB97X-D3(BJ) relaxations and vibrations, and single points in four functionals, in PySCF (5 atoms): 113 s on 8 vCPUs (AMD EPYC).", "search for a reaction's path, with the learned potential OrbMol-v2, 2 runs (10 atoms): 119 to 391 s each on 16 vCPUs (AMD EPYC, Intel Xeon).", "ωB97X-D3(BJ) saddle search and vibrations, and single points in four functionals, in PySCF (10 atoms): 2,199 s on 8 vCPUs (AMD EPYC).", "CCSD(T) in a triple-zeta basis, and MP2 in that and a quadruple-zeta one, in PySCF (10 atoms): 2,040 s on 16 vCPUs (AMD EPYC).", "CCSD(T) in a triple-zeta basis, and MP2 in that and a quadruple-zeta one, in PySCF, 2 runs (5 atoms): 39 to 63 s each on 4 vCPUs (AMD EPYC).", "CCSD(T) in a triple-zeta basis, and MP2 in that and a quadruple-zeta one, in PySCF, 2 runs (5 atoms): 122 to 155 s each on 8 vCPUs (AMD EPYC)."]}